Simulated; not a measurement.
{"series": "Paramagnetic defects on a site of In in bixbyite In₂O₃, at the charge +3", "what_changes": "what is there (a small v is a vacancy)", "about": "These values are gathered from the members' own records, and the series may have further members that aren't given here. A pair of members is compared in the methods that have both. The methods disagree on it if two put it in opposite orders, each by more than any stated margin, and it's otherwise too close to tell if one is within that margin. Signs are counted likewise. A percentage is null where the mean size is within the margin. Agreement between methods doesn't show that they're right.", "quantities": [{"quantity": "the principal hyperfine coupling of ¹¹⁵In, for the shell and along the axis where it's largest in HSE06, in MHz", "methods_and_checks": ["These are calculated by DFT in VASP, in HSE06, a dielectric-dependent PBE0, r²SCAN and PBEsol, all at HSE06's static structure, with no spin–orbit coupling. Even in the hybrids, a small isotropic part can be off by tens of per cent or more for that reason, as each record's tests on radicals show. Each cell has one k-point. For the same spin density a coupling goes as 1/S. Against measured couplings, HSE06's median error in size was 7% for nuclei other than transition-metal guests' own, which passed our check, and 39% for those, which missed it: d³ and d⁵ ions were too small, and the d⁷ and d⁸ ions of Co, Ni and Cu too large."], "members": [{"member": "Ir_In, S = 3/2", "note": "on site 1 of In's 2 kinds (6 O at a mean 2.18 Å in the crystal); the PAW file's error in its metal's a is large", "HSE06": -7.94, "DD-PBE0": -7.47, "r²SCAN": -6.95, "PBEsol": -2.74}, {"member": "Os_In, S = 1", "note": "on site 2 of In's 2 kinds (6 O at a mean 2.19 Å in the crystal); the PAW file's error in its metal's a is large", "HSE06": 54.8, "DD-PBE0": 56.2, "r²SCAN": 69.9, "PBEsol": 99.1}, {"member": "Tc_In, S = 1/2", "note": "on site 2 of In's 2 kinds (6 O at a mean 2.19 Å in the crystal)", "HSE06": 104.0, "DD-PBE0": 106.0, "r²SCAN": 140.0, "PBEsol": 198.0}], "agreement": {"margin": 1.0, "all methods": {"on_each_member's_sign": {"agree": 3, "disagree": 0}, "on_each_pair's_order": {"agree": 3, "disagree": 0}}, "DD-PBE0 against HSE06": {"on_each_member's_sign": {"agree": 3, "disagree": 0}, "on_each_pair's_order": {"agree": 3, "disagree": 0}, "mean_difference": 1.29, "mean_absolute_difference_as_percent_of_the_mean_size": 2.3, "mean_absolute_difference_in_changes_between_members_as_percent_of_their_mean_size": 1.4}, "r²SCAN against HSE06": {"on_each_member's_sign": {"agree": 3, "disagree": 0}, "on_each_pair's_order": {"agree": 3, "disagree": 0}, "mean_difference": 17.4, "mean_absolute_difference_as_percent_of_the_mean_size": 31.2, "mean_absolute_difference_in_changes_between_members_as_percent_of_their_mean_size": 31.3}, "PBEsol against HSE06": {"on_each_member's_sign": {"agree": 3, "disagree": 0}, "on_each_pair's_order": {"agree": 3, "disagree": 0}, "mean_difference": 47.8, "mean_absolute_difference_as_percent_of_the_mean_size": 86.1, "mean_absolute_difference_in_changes_between_members_as_percent_of_their_mean_size": 79.3}}}, {"quantity": "the principal hyperfine coupling of ¹⁷O, for the shell and along the axis where it's largest in HSE06, in MHz", "methods_and_checks": ["These are calculated by DFT in VASP, in HSE06, a dielectric-dependent PBE0, r²SCAN and PBEsol, all at HSE06's static structure, with no spin–orbit coupling. Even in the hybrids, a small isotropic part can be off by tens of per cent or more for that reason, as each record's tests on radicals show. Each cell has one k-point. For the same spin density a coupling goes as 1/S. Against measured couplings, HSE06's median error in size was 7% for nuclei other than transition-metal guests' own, which passed our check, and 39% for those, which missed it: d³ and d⁵ ions were too small, and the d⁷ and d⁸ ions of Co, Ni and Cu too large."], "members": [{"member": "Ir_In, S = 3/2", "note": "on site 1 of In's 2 kinds (6 O at a mean 2.18 Å in the crystal); the PAW file's error in its metal's a is large", "HSE06": -12.2, "DD-PBE0": -11.9, "r²SCAN": -14.3, "PBEsol": -9.05}, {"member": "Os_In, S = 1", "note": "on site 2 of In's 2 kinds (6 O at a mean 2.19 Å in the crystal); the PAW file's error in its metal's a is large", "HSE06": -23.1, "DD-PBE0": -22.7, "r²SCAN": -25.2, "PBEsol": -19.4}, {"member": "Tc_In, S = 1/2", "note": "on site 2 of In's 2 kinds (6 O at a mean 2.19 Å in the crystal)", "HSE06": -35.7, "DD-PBE0": -35.3, "r²SCAN": -39.2, "PBEsol": -31.5}], "agreement": {"margin": 1.0, "all methods": {"on_each_member's_sign": {"agree": 3, "disagree": 0}, "on_each_pair's_order": {"agree": 3, "disagree": 0}}, "DD-PBE0 against HSE06": {"on_each_member's_sign": {"agree": 3, "disagree": 0}, "on_each_pair's_order": {"agree": 3, "disagree": 0}, "mean_difference": 0.367, "mean_absolute_difference_as_percent_of_the_mean_size": 1.5, "mean_absolute_difference_in_changes_between_members_as_percent_of_their_mean_size": 0.4}, "r²SCAN against HSE06": {"on_each_member's_sign": {"agree": 3, "disagree": 0}, "on_each_pair's_order": {"agree": 3, "disagree": 0}, "mean_difference": -2.57, "mean_absolute_difference_as_percent_of_the_mean_size": 10.8, "mean_absolute_difference_in_changes_between_members_as_percent_of_their_mean_size": 6.0}, "PBEsol against HSE06": {"on_each_member's_sign": {"agree": 3, "disagree": 0}, "on_each_pair's_order": {"agree": 3, "disagree": 0}, "mean_difference": 3.68, "mean_absolute_difference_as_percent_of_the_mean_size": 15.6, "mean_absolute_difference_in_changes_between_members_as_percent_of_their_mean_size": 4.5}}}]}